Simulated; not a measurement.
{"series": "Adsorption of light diatomic gases on Si(100)-(2×1), with one F on each dimer atom", "what_changes": "the molecule", "about": "These values are gathered from the members' own records, and the series may have further members that aren't given here. A pair of members is compared in the methods that have both. The methods disagree on it if two put it in opposite orders, each by more than any stated margin, and it's otherwise too close to tell if one is within that margin. Signs are counted likewise. A percentage is null where the mean size is within the margin. Agreement between methods doesn't show that they're right.", "quantities": [{"quantity": "adsorption energy, in eV", "methods_and_checks": ["Plane-wave PAW DFT, with one adsorbate in a periodic slab's cell. A learned potential proposed the poses, r²SCAN+rVV10 relaxed the best, and the other functionals took its lowest structure, which they relaxed again on metals and left as it was elsewhere, so another form may be lower in them. Each value is for the lowest structure found in which the adsorbate stays whole, counted from the clean slab and the free adsorbate, and is negative for binding. A member that reacted in every start, or in effect in its lowest structure, is missing. Reactions weren't searched for and no barrier was calculated, so a member with no remark on a lower product may be only metastable too. Members can also differ in their cell, as each one's coverage shows, and unlike surfaces in their slab's thickness and in how fully they're ended."], "members": [{"member": "H2", "note": "0.8 per nm²; no bond to the surface; its class is unchecked against measurements", "r²SCAN+rVV10": -0.08, "rev-vdW-DF2": -0.07, "RPBE-D3": -0.07, "HSE06-D3": -0.09, "ωB97M-V": -0.11}, {"member": "N2", "note": "0.8 per nm²; no bond to the surface; its class is unchecked against measurements", "r²SCAN+rVV10": -0.18, "rev-vdW-DF2": -0.14, "RPBE-D3": -0.11, "HSE06-D3": -0.16, "ωB97M-V": -0.19}, {"member": "CO", "note": "0.8 per nm²; no bond to the surface; the search also met a lower product of a reaction, at -0.45 eV in r²SCAN+rVV10; its class is unchecked against measurements", "r²SCAN+rVV10": -0.26, "rev-vdW-DF2": -0.21, "RPBE-D3": -0.16, "HSE06-D3": -0.24, "ωB97M-V": -0.27}, {"member": "NO", "note": "0.8 per nm²; no bond to the surface; the search also met a lower product of a reaction, at -2.06 eV in r²SCAN+rVV10; its class is unchecked against measurements", "r²SCAN+rVV10": -0.3, "rev-vdW-DF2": -0.26, "RPBE-D3": -0.16, "HSE06-D3": -0.18, "ωB97M-V": -0.24}], "agreement": {"margin": 0.05, "all methods": {"on_each_member's_sign": {"agree": 4, "disagree": 0}, "on_each_pair's_order": {"agree": 2, "disagree": 0, "too_close_to_tell": 4}}, "rev-vdW-DF2 against r²SCAN+rVV10": {"on_each_member's_sign": {"agree": 4, "disagree": 0}, "on_each_pair's_order": {"agree": 5, "disagree": 0, "too_close_to_tell": 1}, "mean_difference": 0.035, "mean_absolute_difference_as_percent_of_the_mean_size": 17.1, "mean_absolute_difference_in_changes_between_members_as_percent_of_their_mean_size": 16.2}, "RPBE-D3 against r²SCAN+rVV10": {"on_each_member's_sign": {"agree": 4, "disagree": 0}, "on_each_pair's_order": {"agree": 2, "disagree": 0, "too_close_to_tell": 4}, "mean_difference": 0.08, "mean_absolute_difference_as_percent_of_the_mean_size": 39.0, "mean_absolute_difference_in_changes_between_members_as_percent_of_their_mean_size": 56.8}, "HSE06-D3 against r²SCAN+rVV10": {"on_each_member's_sign": {"agree": 4, "disagree": 0}, "on_each_pair's_order": {"agree": 4, "disagree": 0, "too_close_to_tell": 2}, "mean_difference": 0.0375, "mean_absolute_difference_as_percent_of_the_mean_size": 20.7, "mean_absolute_difference_in_changes_between_members_as_percent_of_their_mean_size": 52.7}, "ωB97M-V against r²SCAN+rVV10": {"on_each_member's_sign": {"agree": 4, "disagree": 0}, "on_each_pair's_order": {"agree": 4, "disagree": 0, "too_close_to_tell": 2}, "mean_difference": 0.0025, "mean_absolute_difference_as_percent_of_the_mean_size": 13.4, "mean_absolute_difference_in_changes_between_members_as_percent_of_their_mean_size": 36.5}}}]}